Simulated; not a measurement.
{"material": "amorphous Si₅₅Ta₄₅ oxynitride with 8% N", "family": "silicate, aluminate and oxynitride glasses", "design": {"Al": 0, "Mg": 0, "Sr": 0, "La": 0, "Y": 0, "Sc": 0, "Ta": 45, "Ti": 0, "nitrogen": 8}, "nominal_atomic_percent": {"Si": 17.52, "Ta": 14.33, "O": 62.7, "N": 5.45}, "method": "One small cell of this glass, which a learned potential quenched from the melt. r²SCAN in the DFT code relaxed the atoms without spin, in a cell whose volume the potential had set, and HSE06 was run on the result. A gap lies between a cell's highest filled and lowest empty levels at Γ, so tail and defect states count. The formation energy is from the elements' crystals and O₂ and N₂ molecules, with no correction. The quench is many orders of magnitude faster than any real melt's, and the glass has no hydrogen or pores, so a deposited film may be denser or lighter. This composition may crystallise, unmix or lose nitrogen when it is really melted.", "check_against_measurements": "None of these values has been checked against measurements.", "atoms_in_the_cell": {"N": 4, "O": 52, "Si": 14, "Ta": 12}, "shows_crystalline_order": false, "formation_energy_ev_per_atom": -2.758, "r2scan_gap_ev": 3.4, "hse06_gap_ev": 4.363, "relaxation": {"converged": true, "steps": 10, "energy_change_ev": -0.237, "largest_force_left_ev_per_angstrom": 0.041}, "structure_from_the_learned_potential": {"cubic_cell_side_angstrom": 10.833, "positions_angstrom": {"N": [[2.283, 2.596, 10.786], [7.567, 7.438, 0.122], [2.328, 0.482, 4.502], [6.353, 4.909, 7.681]], "O": [[3.054, 5.095, 0.343], [0.368, 5.508, 0.831], [8.996, 2.781, 2.466], [9.723, 7.848, 5.422], [5.351, 10.753, 4.968], [3.258, 8.539, 4.146], [7.518, 7.275, 3.111], [10.027, 3.674, 5.593], [4.869, 1.705, 0.421], [7.151, 0.685, 6.701], [9.678, 7.762, 1.927], [7.494, 9.277, 5.327], [1.191, 10.766, 1.085], [0.983, 0.532, 9.219], [3.624, 7.68, 0.378], [1.157, 4.925, 6.55], [9.774, 5.529, 3.626], [9.967, 9.04, 10.593], [2.811, 9.455, 9.363], [8.472, 5.396, 1.458], [2.471, 10.701, 7.08], [0.35, 9.932, 5.905], [6.076, 7.103, 5.827], [1.434, 6.544, 4.405], [7.988, 6.99, 8.301], [6.851, 4.63, 10.194], [1.57, 5.799, 9.009], [0.642, 3.375, 8.852], [7.823, 10.385, 8.983], [10.729, 3.206, 0.494], [9.242, 1.639, 7.982], [0.787, 3.882, 3.189], [5.452, 5.964, 1.144], [1.079, 7.553, 7.017], [7.736, 0.781, 4.082], [8.241, 5.82, 5.931], [4.607, 3.468, 9.332], [0.711, 1.713, 6.456], [3.615, 1.075, 9.048], [5.375, 6.741, 9.516], [9.83, 8.797, 7.908], [9.767, 10.343, 2.782], [6.944, 0.507, 1.473], [4.43, 10.687, 2.231], [5.35, 9.957, 10.713], [6.869, 2.251, 8.818], [3.284, 6.432, 2.618], [3.415, 6.228, 7.171], [1.366, 8.335, 2.369], [9.631, 0.899, 0.628], [4.977, 8.496, 7.963], [9.118, 4.453, 7.995]], "Si": [[1.418, 0.344, 5.918], [1.772, 6.148, 7.443], [3.82, 2.272, 10.138], [6.18, 3.744, 8.972], [2.445, 0.052, 8.655], [8.004, 5.51, 7.514], [8.285, 7.019, 1.643], [6.969, 10.812, 5.268], [3.843, 6.239, 1.133], [10.688, 8.536, 6.539], [2.29, 7.454, 3.384], [5.403, 0.32, 1.01], [7.744, 1.019, 8.167], [6.437, 6.143, 10.669]], "Ta": [[0.635, 1.402, 0.04], [5.231, 6.626, 7.412], [1.384, 4.453, 10.431], [4.425, 8.628, 9.798], [0.36, 4.912, 4.668], [10.399, 3.006, 7.363], [7.879, 7.445, 4.957], [3.787, 10.352, 3.989], [10.029, 4.407, 1.961], [8.6, 8.648, 9.339], [8.584, 0.961, 2.315], [10.758, 9.29, 1.558]]}}, "structure_relaxed_by_dft": {"cubic_cell_side_angstrom": 10.833, "positions_angstrom": {"N": [[2.28, 2.579, 10.733], [7.544, 7.409, 0.114], [2.331, 0.461, 4.494], [6.325, 4.916, 7.677]], "O": [[3.062, 5.087, 0.351], [0.408, 5.515, 0.876], [9.041, 2.792, 2.511], [9.702, 7.832, 5.447], [5.353, 10.777, 4.999], [3.294, 8.537, 4.139], [7.51, 7.242, 3.118], [10.063, 3.662, 5.6], [4.872, 1.748, 0.407], [7.199, 0.671, 6.677], [9.64, 7.805, 1.901], [7.479, 9.257, 5.281], [1.149, 10.784, 0.982], [1.018, 0.504, 9.149], [3.656, 7.691, 0.407], [1.156, 4.949, 6.579], [9.762, 5.563, 3.643], [9.909, 9.047, 10.568], [2.808, 9.387, 9.314], [8.534, 5.395, 1.461], [2.512, 10.652, 7.039], [0.344, 9.922, 5.902], [6.065, 7.118, 5.838], [1.427, 6.577, 4.42], [7.938, 6.987, 8.268], [6.817, 4.605, 10.2], [1.573, 5.791, 9.04], [0.573, 3.352, 8.921], [7.789, 10.382, 8.998], [10.783, 3.203, 0.55], [9.249, 1.621, 8.004], [0.803, 3.924, 3.24], [5.45, 5.944, 1.166], [1.049, 7.561, 7.07], [7.749, 0.729, 4.036], [8.212, 5.803, 5.92], [4.586, 3.44, 9.281], [0.724, 1.682, 6.493], [3.66, 0.997, 9.054], [5.31, 6.697, 9.537], [9.786, 8.818, 7.899], [9.823, 10.37, 2.743], [6.944, 0.554, 1.443], [4.422, 10.748, 2.234], [5.347, 10.002, 10.724], [6.862, 2.247, 8.787], [3.251, 6.431, 2.616], [3.418, 6.297, 7.215], [1.361, 8.387, 2.405], [9.599, 0.963, 0.597], [5.145, 8.523, 8.045], [9.09, 4.425, 7.974]], "Si": [[1.426, 0.333, 5.915], [1.769, 6.154, 7.473], [3.822, 2.242, 10.098], [6.165, 3.738, 8.955], [2.472, 0.002, 8.616], [7.983, 5.485, 7.501], [8.269, 7.001, 1.646], [6.973, 10.801, 5.24], [3.849, 6.236, 1.142], [10.676, 8.532, 6.547], [2.293, 7.464, 3.41], [5.395, 0.367, 1.022], [7.75, 1.016, 8.151], [6.398, 6.115, 10.668]], "Ta": [[0.623, 1.412, 10.775], [5.248, 6.648, 7.439], [1.398, 4.454, 10.455], [4.441, 8.651, 9.824], [0.329, 4.948, 4.698], [10.405, 3.003, 7.37], [7.864, 7.424, 4.969], [3.806, 10.355, 3.996], [10.075, 4.406, 2.007], [8.579, 8.644, 9.326], [8.596, 0.999, 2.268], [10.767, 9.29, 1.552]]}}, "run_times": ["a learned potential's quench at 7 K/ps in LAMMPS, 4 melts to a run, 4 runs (399 to 402 atoms): 2,435 to 2,527 s each on 4 vCPUs (Intel Xeon).", "a learned potential's quench of 6 small cells in LAMMPS (82 atoms): 142 s on 4 vCPUs (Intel Xeon).", "r²SCAN relaxation, 6 runs (78 to 82 atoms): 58 to 104 s each on 16 vCPUs (Intel Xeon).", "r²SCAN single point, 6 runs (78 to 82 atoms): 7 to 13 s each on 16 vCPUs (Intel Xeon).", "HSE06 single point, 6 runs (78 to 82 atoms): 18 to 41 s each on 16 vCPUs (Intel Xeon)."]}